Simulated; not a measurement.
{"formula": "V2Ru5P", "space_group": "Pbam", "property": "Bader charges", "method": {"name": "r²SCAN, with Bader's analysis of the density", "program": "our DFT code", "known_error": "In our tests on over 100 crystals, our DFT code's and VASP's mean charges of an element differed by 0.01 e in the median, and by about 0.3 e at most, in perchlorates, where our DFT code's match a calculation with all the electrons."}, "notes": ["A Bader charge is not an oxidation state: in a salt it's usually smaller, and in an alloy it also counts how the atoms share the space.", "Our own script averages the atoms' charges, and gives any maximum of the density on a bond between two like atoms of a non-metal or metalloid to those atoms.", "Electrons between the atoms, as in an electride, count as an atom's unless the density has a maximum there."], "structure": {"cell": {"a": 5.202, "b": 10.005, "c": 4.006}, "sites": [["V", "4g", 0.1429, 0.1415, 0], ["Ru", "2b", 0, 0, 0.5], ["Ru", "4g", 0.1692, 0.3941, 0], ["Ru", "4h", 0.1209, 0.7303, 0.5], ["P", "2d", 0, 0.5, 0.5]], "relaxed_in": "r²SCAN", "starting_structure": "a guess, made by putting other elements into another crystal's structure, and relaxing or resizing it with learned potentials"}, "values": {"mean_charges_e": {"V": 1.21, "Ru": -0.42, "P": -0.29}, "mean_basin_volumes_Å3": {"V": 8.8, "Ru": 14.9, "P": 12.2}}, "ground_state": {"method": "r²SCAN", "program": "our DFT code", "energy_above_hull_meV_per_atom": 0, "magnetic_order": "none"}, "run_times": {"this_property": ["Our DFT code, r²SCAN single point with Bader charges (16 atoms, 448 k-points): 26 s on 16 vCPUs (AMD EPYC)."]}}